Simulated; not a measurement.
{"formula": "LiGdPo2", "space_group": "R-3m", "property": "band gap", "method": {"name": "HSE06, without phonons or spin–orbit coupling", "program": "dft", "known_error": "We have no test against measurement on compounds of Po or At, and in our tests on 56 of Tl, Pb or Bi, HSE06 without spin–orbit coupling missed the measured gap by 0.5 eV on average, and was usually too wide."}, "notes": ["Whether the gap is direct is judged in the zone of the magnetic cell, which is twice as large as the crystal's primitive cell and folds its bands.", "Spin–orbit coupling, which is left out, may narrow or close this gap.", "In our tests on 27 insulators with polonium, it took 0.7 eV off the gap in the median, and up to 1.5.", "HSE06 with spin–orbit coupling isn't set up here for magnets.", "The remaining notes are on the crystal's structure and ground state.", "Nearly all the compounds of Po from which the hull is built are copies of like elements' compounds, so a missing competing phase is likelier than usual.", "The ground state's two gaps alone don't show whether spin–orbit coupling has inverted the bands.", "r²SCAN+rVV10 can choose the wrong magnetic order, or give one to a crystal that really has none."], "values": {"band_gap_eV": 1.23, "gap_type": "indirect", "least_direct_gap_eV": 1.52, "band_gap_with_spin_orbit_eV": null}, "structure": {"cell": {"a": 4.455, "c": 21.618}, "sites": [["Li", "3a", 0, 0, 0], ["Gd", "3b", 0, 0, 0.5], ["Po", "6c", 0, 0, 0.2532]], "relaxed_in": "r²SCAN+rVV10", "starting_structure": "a guess, made by putting other elements into another crystal's structure, with its cell estimated from like compounds, by learned potentials and a fit to DFT's volumes"}, "ground_state": {"method": "r²SCAN+rVV10", "program": "dft", "energy_above_hull_meV_per_atom": 0, "band_gap_eV": 1.04, "band_gap_with_spin_orbit_eV": 0.36, "magnetic_order": "antiferromagnetic"}, "run_times": {"this_property": ["HSE06 single point with band energies (8 atoms, 36 k-points, bands at 5 k-points, spin-polarised): 86 s on 16 vCPUs (Intel Xeon).", "PBEsol+U single point (8 atoms, 12 k-points, spin-polarised): 4 s on 4 vCPUs (AMD EPYC).", "HSE06 single point (8 atoms, 36 k-points, spin-polarised): 39 s on 16 vCPUs (Intel Xeon).", "Together these used 34 vCPU-minutes."]}}